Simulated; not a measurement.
{"series": "Pairs of Ga on a site of Ge with a defect on a site of Ge in rutile GeO2, at the charge -1", "what_changes": "the partner", "about": "These values are gathered from the members' own records, and the series may have further members that aren't given here. A pair of members is compared in the methods that have both. The methods disagree on it if two put it in opposite orders, each by more than any stated margin, and it's otherwise too close to tell if one is within that margin. Signs are counted likewise. A percentage is null where the mean size is within the margin. Agreement between methods doesn't show that they're right.", "quantities": [{"quantity": "the relaxation volume with the Fermi level tied to the valence band's edge, in Å³", "methods_and_checks": ["Plane-wave PAW DFT, from supercells' stresses, with each method on its own lattice. Against measurements, and as a share of their mean size, HSE06 missed the volumes of 12 dopants in Si, Ge, GaAs and diamond by 20% on average, the pressure shifts of 16 levels in Si, Ge, GaAs and InP by 19%, and the traceless dipoles of 6 defects in Si and diamond by 26%, with every clear sign right. Most of those levels' shifts are largely the band's own. No other host was checked, and so no oxide or nitride."], "members": [{"member": "Al on a site of Ge", "HSE06": 3.2, "DD-r²SCAN": 3.4, "HSEsol": 3.0}, {"member": "Ga on a site of Ge", "HSE06": 6.7, "DD-r²SCAN": 6.6, "HSEsol": 6.3}, {"member": "Si on a site of Ge", "HSE06": -1.6, "DD-r²SCAN": -1.4, "r²SCAN": -1.8, "HSEsol": -1.6}], "agreement": {"margin": 0.7, "all methods": {"on_each_member's_sign": {"agree": 3, "disagree": 0}, "on_each_pair's_order": {"agree": 3, "disagree": 0}}, "DD-r²SCAN against HSE06": {"on_each_member's_sign": {"agree": 3, "disagree": 0}, "on_each_pair's_order": {"agree": 3, "disagree": 0}, "mean_difference": 0.1, "mean_absolute_difference_as_percent_of_the_mean_size": 4.3, "mean_absolute_difference_in_changes_between_members_as_percent_of_their_mean_size": 3.6}, "HSEsol against HSE06": {"on_each_member's_sign": {"agree": 3, "disagree": 0}, "on_each_pair's_order": {"agree": 3, "disagree": 0}, "mean_difference": -0.2, "mean_absolute_difference_as_percent_of_the_mean_size": 5.2, "mean_absolute_difference_in_changes_between_members_as_percent_of_their_mean_size": 4.8}}}]}